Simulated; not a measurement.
{"material": "Pm-3m BaSnO₃(110) on P2₁3 ZrOS(110)", "family": "junctions of semiconductors and insulators", "design": {"substrate": "ZrOS", "film": "BaSnO3", "fit": 1}, "method": "One abrupt interface between two stoichiometric slabs in vacuum, at 0 K, with the film strained to the substrate. Indices are on the axes of each space group's standard setting. Each crystal was relaxed beforehand in r²SCAN+rVV10 in VASP. The learned potential PET-MAD ranked its faces and endings, and with D3 chose the arrangement, and but for magnetic metals and some other magnets set the film's thinning and inner displacements and each slab's far face, which DFT holds as they are. r²SCAN+rVV10 in our DFT code (PAW, 480 eV, dipole correction) relaxed up to 6 Å on each side of the interface, and the same atoms of each slab alone, for up to three pairs of endings. The values are those of the pair with the highest work of separation less the cost of its two cuts, which is the potential's less what the bare slabs gain in DFT. Band edges are those of the unstrained bulk crystals in HSE06, plus any spin–orbit shift from r²SCAN in VASP, lined up by the atoms' potentials in each slab's middle, and followed to the interface along any field there.", "check_against_measurements": {"summary": "The valence offsets were compared with published measurements on 103 pairs, whatever face was measured, and the conduction offsets on 40, many of them derived from measured gaps. They were 0.91 and 0.93 eV off (root mean square). Half of the valence offsets were within 0.38 eV, but 19 missed by over 1 eV, and the worst by 3.9 eV. Sorted afterwards, those with a face that is said to be made neutral by a partly filled plane, or with a warning of a field, did no better than predicting no change, and those with a gap of over 6 eV were about 1.2 eV off. The work and the dipole are unchecked. About a fifth of the library was added after this comparison: most of its magnets, ordered alloys and semimetals, every crystal of over 24 atoms, and those with Pr, Nd or a noble gas.", "properties": {"valence offset": {"bar": "missed, with a mean error in a change of 0.92 eV, against a bar of 0.35 and 1.76 for predicting no change", "least_change_taken_as_resolved": "0.95 eV"}, "conduction offset": {"bar": "missed, with a mean error in a change of 0.70 eV, against a bar of 0.35 and 1.42 for predicting no change", "least_change_taken_as_resolved": "0.95 eV"}}}, "warnings": ["Nothing tests how far the two crystals would react in time, or whether this interface could be grown. Other faces, endings or oxygen contents can give very different values."], "caution": "Some of these results are doubtful; see the notes after them.", "substrate": {"formula": "ZrOS", "space_group": "P2_13", "lattice_lengths_A": [5.708, 5.708, 5.708], "face": "(110)", "cells_in_the_ending": 1, "outer_planes_before_relaxing": "S, ZrOS at 0.7 Å, ZrO at 1.3 Å, ZrO at 2.0 Å", "on_the_relaxed_bare_face": "each element's outermost atom lies at a depth of 0.0 Å for S, 0.8 Å for O and 1.0 Å for Zr", "hse06_gap_eV": 3.48, "r2scan_rvv10_gap_without_spin_orbit_coupling_eV": 2.82, "spin_orbit_coupling_included": true, "bare_ionisation_energy_eV": 7.02, "bare_electron_affinity_eV": 3.54}, "film": {"formula": "BaSnO3", "space_group": "Pm-3m", "lattice_lengths_A": [4.123, 4.123, 4.123], "face": "(110)", "cells_in_the_ending": 1, "outer_planes_before_relaxing": "O, BaSnO at 1.5 Å, O₂ at 2.9 Å (the cut goes through a plane of O₂, and leaves it partly filled, with O)", "on_the_relaxed_bare_face": "each element's outermost atom lies at a depth of 0.0 Å for O, 1.0 Å for Ba and 1.3 Å for Sn", "note": "The lattice lengths are the unstrained crystal's, and the bare levels the strained film's.", "hse06_gap_eV": 2.58, "r2scan_rvv10_gap_without_spin_orbit_coupling_eV": 1.63, "spin_orbit_coupling_included": true, "bare_ionisation_energy_eV": 7.67, "bare_electron_affinity_eV": 5.09}, "fit": "2 cells of BaSnO₃(110) on 1 of ZrOS(110), with [1-10] along [001], in 46.1 Å² and 130 atoms; the film is strained by −2.1% and −2.1% in the plane and +1.4% along its normal", "values": {"valence_offset_eV": -1.51, "conduction_offset_eV": -2.41, "work_of_separation_J_per_m2": 1.77, "shortest_distance_across_A": 2.05, "interface_dipole_eV": -0.86, "alignment": "staggered (type II), with the lower conduction edge in BaSnO₃ and the higher valence edge in ZrOS"}, "standard_errors": {}, "definitions": {"valence_offset_eV": "The film's valence edge less the substrate's.", "conduction_offset_eV": "The film's conduction edge less the substrate's.", "work_of_separation_J_per_m2": "The energy to part the interface into two relaxed slabs, with the film still strained.", "shortest_distance_across_A": "The shortest distance between an atom of the substrate and one of the film.", "interface_dipole_eV": "How far joining raises the film's levels against the substrate's, from where a common vacuum level puts them."}, "search": ["the learned potential PET-MAD, with D3's dispersion, relaxed 32 placings, and has a work of separation of 1.84 J/m² for this one", "ZrOS ends, before relaxing and in one cell of its face, in S, ZrOS at 0.7 Å, ZrO at 1.3 Å, ZrO at 2.0 Å", "BaSnO₃ ends, before relaxing and in one cell of its face, in O, BaSnO at 1.5 Å, O₂ at 2.9 Å (the cut goes through a plane of O₂, and leaves it partly filled, with O)"], "other_endings": [], "bonding": "shortest distance across 2.05 Å (O–Zr, the film's atom first); contacts within 1.17 times their covalent radii and 0.7 Å of both atoms' shortest: O–Zr 4.3 per nm² at 2.05–2.13 Å, Ba–O 2.2 per nm² at 2.68 Å, Sn–S 2.2 per nm² at 2.79 Å, Ba–S 4.3 per nm² at 3.09–3.26 Å", "structure": {"cell_A": [[5.708, 0.0, 0.0], [0.0, 8.072, 0.0], [0.0, 0.0, 53.76]], "symbols": "S Zr O S Zr O O Zr Zr O S S S Zr O S Zr O O Zr Zr O S S S Zr O S Zr O O Zr Zr O S S S Zr O S Zr O O Zr Zr O S S S Zr O S Zr O O Zr Zr O S S O Ba Sn O O O Ba Sn O O O Ba Sn O O O Ba Sn O O O Ba Sn O O O Ba Sn O O O Ba Sn O O O Ba Sn O O O Ba Sn O O O Ba Sn O O O Ba Sn O O O Ba Sn O O O Ba Sn O O O Ba Sn O O", "substrate_atoms": 60, "positions_from_the_learned_potential_A": [[5.12, 6.31, 6.5], [4.73, 0.52, 7.52], [2.35, 5.16, 7.27], [0.27, 2.59, 7.0], [3.85, 4.04, 7.83], [3.21, 1.99, 7.81], [0.64, 8.05, 8.54], [1.07, 5.97, 8.55], [1.82, 1.51, 9.25], [5.17, 4.8, 9.21], [3.31, 7.42, 9.3], [2.39, 4.02, 9.94], [5.21, 2.03, 10.55], [4.7, 4.63, 11.26], [2.31, 1.27, 11.26], [0.48, 6.72, 11.26], [3.88, 0.0, 11.83], [3.39, 6.05, 12.02], [0.54, 4.04, 12.52], [1.02, 2.02, 12.71], [1.83, 5.48, 13.28], [5.17, 0.76, 13.28], [3.33, 3.37, 13.28], [2.38, 0.0, 13.95], [5.24, 6.05, 14.63], [4.69, 0.57, 15.3], [2.31, 5.29, 15.3], [0.47, 2.69, 15.3], [3.88, 4.04, 15.87], [3.39, 2.02, 16.06], [0.54, 0.0, 16.55], [1.02, 6.05, 16.74], [1.83, 1.45, 17.32], [5.17, 4.8, 17.32], [3.33, 7.4, 17.32], [2.38, 4.04, 17.98], [5.24, 2.02, 18.66], [4.69, 4.61, 19.33], [2.31, 1.25, 19.33], [0.47, 6.72, 19.33], [3.88, 0.0, 19.91], [3.39, 6.05, 20.1], [0.54, 4.04, 20.59], [1.03, 2.02, 20.76], [1.84, 5.48, 21.41], [5.16, 0.77, 21.33], [3.33, 3.37, 21.33], [2.37, 0.0, 22.03], [5.25, 6.1, 22.68], [4.66, 0.56, 23.35], [2.33, 5.31, 23.43], [0.51, 2.67, 23.28], [3.98, 4.08, 23.92], [3.49, 2.03, 24.12], [0.41, 0.06, 24.69], [1.0, 6.09, 24.93], [1.75, 1.52, 25.22], [5.31, 4.71, 25.27], [3.25, 7.52, 25.59], [2.56, 3.95, 26.01], [0.41, 6.51, 47.26], [4.94, 4.49, 46.23], [1.9, 6.51, 46.0], [2.27, 4.49, 46.16], [3.5, 6.51, 44.72], [0.66, 6.51, 44.42], [1.98, 4.49, 43.06], [4.81, 6.51, 43.11], [4.8, 4.49, 43.1], [0.53, 6.51, 41.62], [3.39, 6.51, 41.62], [4.81, 4.49, 40.14], [1.96, 6.51, 40.14], [1.96, 4.49, 40.14], [3.39, 6.51, 38.66], [0.53, 6.51, 38.66], [1.96, 4.49, 37.18], [4.81, 6.51, 37.18], [4.81, 4.49, 37.18], [0.53, 6.51, 35.71], [3.39, 6.51, 35.71], [4.81, 4.49, 34.23], [1.96, 6.51, 34.23], [1.96, 4.49, 34.23], [3.39, 6.51, 32.75], [0.53, 6.51, 32.75], [1.97, 4.49, 31.34], [4.82, 6.49, 31.27], [4.86, 4.49, 31.3], [0.64, 6.66, 29.92], [3.62, 6.34, 29.55], [4.92, 4.48, 27.96], [1.96, 6.52, 28.43], [1.76, 4.49, 28.66], [0.64, 6.53, 26.96], [0.41, 2.47, 47.26], [4.94, 0.45, 46.23], [1.9, 2.47, 46.0], [2.27, 0.45, 46.16], [3.5, 2.47, 44.72], [0.66, 2.47, 44.42], [1.98, 0.45, 43.06], [4.81, 2.47, 43.11], [4.8, 0.45, 43.1], [0.53, 2.47, 41.62], [3.39, 2.47, 41.62], [4.81, 0.45, 40.14], [1.96, 2.47, 40.14], [1.96, 0.45, 40.14], [3.39, 2.47, 38.66], [0.53, 2.47, 38.66], [1.96, 0.45, 37.18], [4.81, 2.47, 37.18], [4.81, 0.45, 37.18], [0.53, 2.47, 35.71], [3.39, 2.47, 35.71], [4.81, 0.45, 34.23], [1.96, 2.47, 34.23], [1.96, 0.45, 34.23], [3.39, 2.47, 32.75], [0.53, 2.47, 32.75], [1.96, 0.46, 31.37], [4.81, 2.48, 31.27], [4.7, 0.45, 31.24], [0.6, 2.33, 29.88], [3.59, 2.6, 29.58], [4.91, 0.39, 28.32], [1.95, 2.49, 28.44], [2.27, 0.46, 28.53], [0.7, 2.01, 26.89]], "relaxed_positions_A": [[5.12, 6.31, 6.5], [4.73, 0.52, 7.52], [2.35, 5.16, 7.27], [0.27, 2.59, 7.0], [3.85, 4.04, 7.83], [3.21, 1.99, 7.81], [0.64, 8.05, 8.54], [1.07, 5.97, 8.55], [1.82, 1.51, 9.25], [5.17, 4.8, 9.21], [3.31, 7.42, 9.3], [2.39, 4.02, 9.94], [5.21, 2.03, 10.55], [4.7, 4.63, 11.26], [2.31, 1.27, 11.26], [0.48, 6.72, 11.26], [3.88, 0.0, 11.83], [3.39, 6.05, 12.02], [0.54, 4.04, 12.52], [1.02, 2.02, 12.71], [1.83, 5.48, 13.28], [5.17, 0.76, 13.28], [3.33, 3.37, 13.28], [2.38, 0.0, 13.95], [5.24, 6.05, 14.63], [4.69, 0.57, 15.3], [2.31, 5.29, 15.3], [0.47, 2.69, 15.3], [3.88, 4.04, 15.87], [3.39, 2.02, 16.06], [0.54, 0.0, 16.55], [1.02, 6.05, 16.74], [1.83, 1.45, 17.32], [5.17, 4.8, 17.32], [3.33, 7.4, 17.32], [2.38, 4.04, 17.98], [5.24, 2.02, 18.66], [4.69, 4.61, 19.33], [2.31, 1.25, 19.33], [0.47, 6.72, 19.33], [3.88, 0.0, 19.91], [3.39, 6.05, 20.1], [0.54, 4.04, 20.59], [1.03, 2.03, 20.75], [1.85, 5.47, 21.41], [5.16, 0.77, 21.33], [3.33, 3.37, 21.35], [2.37, -0.01, 22.05], [5.24, 6.09, 22.69], [4.67, 0.55, 23.32], [2.32, 5.29, 23.45], [0.51, 2.67, 23.28], [3.98, 4.06, 23.94], [3.49, 1.99, 24.15], [0.41, 0.04, 24.68], [0.97, 6.08, 24.92], [1.74, 1.51, 25.21], [5.3, 4.7, 25.28], [3.22, 7.48, 25.68], [2.55, 3.9, 26.03], [0.41, 6.55, 47.23], [4.94, 4.54, 46.2], [1.9, 6.56, 45.97], [2.28, 4.54, 46.13], [3.5, 6.56, 44.69], [0.66, 6.56, 44.39], [1.98, 4.54, 43.03], [4.82, 6.56, 43.08], [4.8, 4.54, 43.08], [0.53, 6.56, 41.59], [3.39, 6.56, 41.59], [4.81, 4.54, 40.12], [1.96, 6.56, 40.12], [1.96, 4.54, 40.12], [3.39, 6.56, 38.64], [0.53, 6.56, 38.64], [1.96, 4.54, 37.16], [4.81, 6.56, 37.16], [4.81, 4.54, 37.16], [0.53, 6.56, 35.68], [3.39, 6.56, 35.68], [4.81, 4.54, 34.2], [1.96, 6.56, 34.2], [1.96, 4.54, 34.2], [3.39, 6.56, 32.72], [0.53, 6.56, 32.72], [1.97, 4.54, 31.29], [4.82, 6.55, 31.24], [4.86, 4.54, 31.32], [0.62, 6.71, 29.9], [3.58, 6.39, 29.56], [4.9, 4.52, 27.93], [1.95, 6.58, 28.39], [1.75, 4.55, 28.65], [0.58, 6.55, 26.96], [0.41, 2.52, 47.23], [4.94, 0.5, 46.2], [1.9, 2.52, 45.97], [2.28, 0.5, 46.13], [3.5, 2.52, 44.69], [0.66, 2.52, 44.39], [1.98, 0.5, 43.03], [4.82, 2.52, 43.08], [4.8, 0.5, 43.08], [0.53, 2.52, 41.59], [3.39, 2.52, 41.59], [4.81, 0.5, 40.12], [1.96, 2.52, 40.12], [1.96, 0.5, 40.12], [3.39, 2.52, 38.64], [0.53, 2.52, 38.64], [1.96, 0.5, 37.16], [4.81, 2.52, 37.16], [4.81, 0.5, 37.16], [0.53, 2.52, 35.68], [3.39, 2.52, 35.68], [4.81, 0.5, 34.2], [1.96, 2.52, 34.2], [1.96, 0.5, 34.2], [3.39, 2.52, 32.72], [0.53, 2.52, 32.72], [1.96, 0.51, 31.32], [4.81, 2.53, 31.23], [4.7, 0.5, 31.25], [0.58, 2.4, 29.85], [3.55, 2.65, 29.59], [4.89, 0.43, 28.28], [1.93, 2.54, 28.39], [2.24, 0.52, 28.55], [0.66, 2.01, 26.88]], "largest_force_eV_per_A": 0.05}, "notes_on_the_results": {"warnings": ["BaSnO₃'s bare levels, and so the dipole, are those of its partly filled plane, and may be far from a real surface's. So may the line-up, where the crystals hardly bond."]}, "run_times": ["structure search with the learned potential PET-MAD and D3 (130 atoms): 391 s on 16 vCPUs (AMD EPYC).", "r²SCAN+rVV10 potentials and edges of a bulk crystal in our DFT code, 2 runs (5 to 12 atoms): 5 to 8 s each on 16 vCPUs (AMD EPYC).", "HSE06 band edges of a bulk crystal in our DFT code, 2 runs (5 to 12 atoms): 6 to 12 s each on 16 vCPUs (AMD EPYC).", "r²SCAN+rVV10 relaxation of a slab in our DFT code, 3 runs (60 to 130 atoms): 54 to 714 s each on 16 vCPUs (AMD EPYC, Intel Xeon).", "r²SCAN+rVV10 single point of a slab in our DFT code, 3 runs (60 to 130 atoms): 31 to 138 s each on 16 vCPUs (AMD EPYC)."]}